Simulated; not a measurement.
{"material": "Pm-3m SmRh(100) on I4/mmm Ba₄Sb₂O(001)", "family": "metals on semiconductors and insulators", "design": {"substrate": "Ba4Sb2O", "film": "SmRh", "fit": 1}, "method": "One abrupt interface between two stoichiometric slabs in vacuum, at 0 K, with the film strained to the substrate. Indices are on the axes of each space group's standard setting. Each crystal was relaxed beforehand in r²SCAN+rVV10 in VASP. The learned potential PET-MAD ranked its faces and endings, and with D3 chose the arrangement, and but for magnetic metals and some other magnets set the film's thinning and inner displacements and each slab's far face, which DFT holds as they are. r²SCAN+rVV10 in our DFT code (PAW, 480 eV, dipole correction) relaxed up to 6 Å on each side of the interface, and the same atoms of each slab alone, for up to three pairs of endings. The values are those of the pair with the highest work of separation less the cost of its two cuts, which is the potential's less what the bare slabs gain in DFT. Band edges are those of the unstrained bulk crystals in HSE06, plus any spin–orbit shift from r²SCAN in VASP, lined up by the atoms' potentials in each slab's middle, and followed to the interface along any field there.", "check_against_measurements": {"summary": "The barriers were compared with published measurements on 249 pairs, whatever face was measured and with a pair's two barriers related by its measured gap, and were 0.45 eV off for electrons and 0.53 for holes (root mean square), with the largest misses on wide gaps. Their differences between two substrates under one metal beat predicting none, though for electrons only narrowly without the gaps of over 5 eV, but those between two metals on one substrate didn't: they were 0.44 eV off against 0.38, though 70% of those measured at 0.2 eV or more had the right sign. The works were compared with those of 62 pairs, mostly from liquid drops on ceramics or glass and then raised by 28% (the median by which the solid metals' calculated surface energies exceed their liquids' measured surface tensions), and were 0.76 J/m² too high on average, most of all on nitrides, SiC and diamond, and their differences were worse than predicting none (1.04 against 0.54 J/m²). The dipole is unchecked. Where two metals' barriers were calculated to differ by 0.65 eV or more, the measured difference was typically a third of that, so a ranking of metals is the calculation's, and may not hold in real contacts. The 25 electron barriers that were calculated at 0.6 eV or less, with 1.5 eV or more for holes, were 0.5 eV too low on average. About a fifth of the library was added after this comparison: most of its magnets, ordered alloys and semimetals, every crystal of over 24 atoms, and those with Pr, Nd or a noble gas. Eleven electron barriers with those metals, seven of them Cr's, were then 0.77 eV off, or 0.43 without Cr on BN, which was 2.2 eV too low. Three more were stopped unfinished.", "properties": {"electron barrier": {"bar": "missed, with an error in a change of substrate of 0.63 eV, against a bar of 0.40 and 1.31 for predicting no change", "least_change_taken_as_resolved": "0.65 eV"}, "hole barrier": {"bar": "missed, with an error in a change of substrate of 0.80 eV, against a bar of 0.40 and 1.71 for predicting no change", "least_change_taken_as_resolved": "0.8 eV"}}, "failed": {"a barrier's change between two metals on one substrate": "an error of 0.44 eV, against a bar of 0.40 and 0.38 for predicting no change", "work of separation": "an error in a change of 1.04 J/m², against a bar of 0.45 and 0.54 for predicting no change"}}, "known_limit": "Against measurements of liquid metals on crystals with a gap, this method's works of separation did worse than predicting no change. They are those of ideal, clean faces, and can be many times the measured ones, above all on diamond, SiC and nitrides. Where our DFT code holds a lanthanide's 4f shell in the core, it uses pslibrary's PAW files with an added f projector. That projector was set by agreement with VASP, so a repeat in VASP isn't wholly independent. Our DFT code often warns that a k-mesh, which is shifted off Γ, lacks the crystal's symmetry. For 107 bulk crystals with that warning, the HSE06 gaps were within 0.1 eV of VASP's. Its effect on the slabs is untested.", "warnings": ["The 4f electrons of Sm are held in the core, as for a trivalent atom, by pslibrary's PAW files with an added f projector that was set by agreement with VASP.", "Nothing tests how far the two crystals would react in time, or whether this interface could be grown. Other faces, endings or oxygen contents can give very different values."], "substrate": {"formula": "Ba4Sb2O", "space_group": "I4/mmm", "lattice_lengths_A": [5.251, 5.251, 18.231], "face": "(001)", "cells_in_the_ending": 1, "outer_planes_before_relaxing": "Ba, Sb at 0.6 Å", "on_the_relaxed_bare_face": "each element's outermost atom lies at a depth of 0.0 Å for Ba, 0.5 Å for Sb and 2.6 Å for O", "hse06_gap_eV": 0.96, "r2scan_rvv10_gap_without_spin_orbit_coupling_eV": 0.91, "spin_orbit_coupling_included": true, "bare_ionisation_energy_eV": 3.44, "bare_electron_affinity_eV": 2.49}, "film": {"formula": "SmRh", "space_group": "Pm-3m", "lattice_lengths_A": [3.468, 3.468, 3.468], "face": "(100)", "cells_in_the_ending": 1, "outer_planes_before_relaxing": "Rh, Sm at 1.7 Å", "on_the_relaxed_bare_face": "each element's outermost atom lies at a depth of 0.0 Å for Rh and 1.1 Å for Sm", "note": "The lattice lengths are the unstrained crystal's, and the bare levels the strained film's.", "bare_work_function_eV": 4.15}, "fit": "9 cells of SmRh(100) on 4 of Ba₄Sb₂O(001), with [001] along [010], in 110.3 Å² and 156 atoms; the film is strained by +0.9% and +0.9% in the plane and −0.7% along its normal", "values": {"electron_barrier_eV": 0.2, "hole_barrier_eV": 0.76, "work_of_separation_J_per_m2": 1.73, "shortest_distance_across_A": 2.63, "interface_dipole_eV": 1.47}, "standard_errors": {}, "definitions": {"electron_barrier_eV": "The substrate's conduction edge less the Fermi level.", "hole_barrier_eV": "The Fermi level less the substrate's valence edge.", "work_of_separation_J_per_m2": "The energy to part the interface into two relaxed slabs, with the film still strained.", "shortest_distance_across_A": "The shortest distance between an atom of the substrate and one of the film.", "interface_dipole_eV": "How far joining raises the film's levels against the substrate's, from where a common vacuum level puts them."}, "search": ["the learned potential PET-MAD, with D3's dispersion, relaxed 32 placings of 2 pairs of endings, and has a work of separation of 1.72 J/m² for this one", "Ba₄Sb₂O ends, before relaxing and in one cell of its face, in Ba, Sb at 0.6 Å", "SmRh ends, before relaxing and in one cell of its face, in Rh, Sm at 1.7 Å", "the potential has no spin, and was given Y in place of Sm"], "other_endings": ["in the same DFT with SmRh ending in Sm, Rh at 1.7 Å, which ranks 0.94 J/m² behind: electron barrier −0.44 eV, hole barrier 1.40 eV, dipole +1.19 eV and work of separation 0.74 J/m², with a bare work function of 3.24 eV for SmRh and Sm–Sb nearest across (its joined cell's furthest atom, of Sb, moved 0.49 Å; less sure, for charge in r²SCAN's own bands and a negative barrier)"], "bonding": "shortest distance across 2.63 Å (Rh–Sb, the film's atom first); contacts within 1.17 times their covalent radii and 0.7 Å of both atoms' shortest: Rh–Sb 8.2 per nm² at 2.63–2.84 Å, Rh–Ba 10.9 per nm² at 2.76–3.33 Å", "structure": {"cell_A": [[10.503, 0.0, 0.0], [0.0, 10.503, 0.0], [0.0, 0.0, 51.2]], "symbols": "Ba Sb Ba Ba O Sb Ba Ba Sb Ba Ba O Sb Ba Ba Sb Ba Ba O Sb Ba Ba Sb Ba Ba O Sb Ba Ba Sb Ba Ba O Sb Ba Ba Sb Ba Ba O Sb Ba Ba Sb Ba Ba O Sb Ba Ba Sb Ba Ba O Sb Ba Ba Sb Ba Ba O Sb Ba Ba Sb Ba Ba O Sb Ba Ba Sb Ba Ba O Sb Ba Ba Sb Ba Ba O Sb Ba Sm Rh Sm Rh Sm Rh Sm Rh Sm Rh Sm Rh Sm Rh Sm Rh Sm Rh Sm Rh Sm Rh Sm Rh Sm Rh Sm Rh Sm Rh Sm Rh Sm Rh Sm Rh Sm Rh Sm Rh Sm Rh Sm Rh Sm Rh Sm Rh Sm Rh Sm Rh Sm Rh Sm Rh Sm Rh Sm Rh Sm Rh Sm Rh Sm Rh Sm Rh Sm Rh Sm Rh", "substrate_atoms": 84, "positions_from_the_learned_potential_A": [[5.25, 5.25, 6.85], [2.63, 2.63, 7.42], [2.62, 10.5, 9.84], [0.0, 2.63, 9.84], [0.01, 0.0, 9.49], [2.63, 2.63, 12.47], [0.0, 0.0, 13.07], [2.63, 2.63, 15.97], [5.25, 5.25, 16.57], [0.0, 2.63, 19.08], [2.63, 0.0, 19.08], [2.63, 2.63, 19.08], [0.0, 0.0, 21.59], [2.63, 2.63, 22.19], [5.25, 5.25, 25.09], [2.63, 2.63, 25.69], [2.63, 0.05, 28.07], [10.48, 2.63, 28.21], [10.49, 0.02, 28.05], [2.63, 2.62, 30.78], [0.21, 10.3, 31.02], [5.25, 0.0, 6.85], [2.63, 7.88, 7.42], [2.62, 5.25, 9.84], [0.0, 7.88, 9.84], [0.01, 5.25, 9.49], [2.63, 7.88, 12.47], [0.0, 5.25, 13.07], [2.63, 7.88, 15.97], [5.25, 10.5, 16.57], [0.0, 7.88, 19.08], [2.63, 5.25, 19.08], [2.63, 7.88, 19.08], [0.0, 5.25, 21.59], [2.63, 7.88, 22.19], [5.25, 10.5, 25.09], [2.63, 7.88, 25.69], [2.63, 5.2, 28.07], [10.45, 7.88, 28.07], [10.48, 5.23, 28.04], [2.63, 7.88, 30.37], [0.2, 5.45, 31.01], [10.5, 5.25, 6.85], [7.88, 2.63, 7.42], [7.87, 10.5, 9.84], [5.25, 2.63, 9.84], [5.26, 0.0, 9.49], [7.88, 2.63, 12.47], [5.25, 0.0, 13.07], [7.88, 2.63, 15.97], [10.5, 5.25, 16.57], [5.25, 2.63, 19.08], [7.88, 0.0, 19.08], [7.88, 2.63, 19.08], [5.25, 0.0, 21.59], [7.88, 2.63, 22.19], [10.5, 5.25, 25.09], [7.88, 2.63, 25.69], [7.88, 0.03, 28.21], [5.28, 2.63, 28.22], [5.27, 0.02, 28.04], [7.88, 2.63, 31.2], [5.05, 10.3, 31.02], [10.5, 0.0, 6.85], [7.88, 7.88, 7.42], [7.87, 5.25, 9.84], [5.25, 7.88, 9.84], [5.26, 5.25, 9.49], [7.88, 7.88, 12.47], [5.25, 5.25, 13.07], [7.88, 7.88, 15.97], [10.5, 10.5, 16.57], [5.25, 7.88, 19.08], [7.88, 5.25, 19.08], [7.88, 7.88, 19.08], [5.25, 5.25, 21.59], [7.88, 7.88, 22.19], [10.5, 10.5, 25.09], [7.88, 7.88, 25.69], [7.88, 5.23, 28.21], [5.31, 7.88, 28.08], [5.27, 5.23, 28.04], [7.88, 7.88, 30.78], [5.04, 5.45, 31.03], [0.89, 6.15, 44.35], [2.64, 4.39, 42.85], [0.89, 6.15, 41.08], [2.64, 4.39, 39.46], [0.89, 6.14, 37.74], [2.63, 4.41, 36.12], [0.89, 6.14, 34.4], [2.62, 4.27, 32.98], [4.39, 6.15, 44.35], [6.14, 4.39, 42.85], [4.39, 6.15, 41.08], [6.14, 4.39, 39.46], [4.39, 6.14, 37.74], [6.09, 4.44, 36.16], [4.36, 6.15, 34.4], [6.38, 4.14, 33.07], [7.89, 6.15, 44.35], [9.64, 4.39, 42.85], [7.89, 6.15, 41.08], [9.64, 4.39, 39.46], [7.89, 6.14, 37.74], [9.68, 4.44, 36.16], [7.88, 6.14, 34.34], [9.39, 4.14, 33.07], [0.89, 2.65, 44.35], [2.64, 0.89, 42.85], [0.89, 2.65, 41.08], [2.64, 0.89, 39.46], [0.89, 2.64, 37.74], [2.63, 0.86, 36.12], [0.88, 2.63, 34.35], [2.63, 0.99, 32.98], [4.39, 2.65, 44.35], [6.14, 0.89, 42.85], [4.39, 2.65, 41.08], [6.14, 0.89, 39.46], [4.39, 2.64, 37.74], [6.08, 0.84, 36.16], [4.38, 2.64, 34.34], [6.37, 1.13, 33.07], [7.89, 2.65, 44.35], [9.64, 0.89, 42.85], [7.89, 2.65, 41.08], [9.64, 0.89, 39.46], [7.89, 2.64, 37.74], [9.68, 0.84, 36.16], [7.88, 2.63, 34.7], [9.39, 1.13, 33.06], [0.89, 9.65, 44.35], [2.64, 7.89, 42.85], [0.89, 9.65, 41.08], [2.64, 7.89, 39.46], [0.89, 9.65, 37.74], [2.63, 7.89, 36.12], [0.89, 9.62, 34.4], [2.63, 7.88, 33.0], [4.39, 9.65, 44.35], [6.14, 7.89, 42.85], [4.39, 9.65, 41.08], [6.14, 7.89, 39.46], [4.39, 9.65, 37.74], [6.11, 7.89, 36.12], [4.37, 9.63, 34.4], [6.23, 7.89, 32.98], [7.89, 9.65, 44.35], [9.64, 7.89, 42.85], [7.89, 9.65, 41.08], [9.64, 7.89, 39.46], [7.89, 9.65, 37.74], [9.66, 7.89, 36.12], [7.88, 9.63, 34.34], [9.52, 7.88, 32.97]], "relaxed_positions_A": [[5.25, 5.25, 6.85], [2.63, 2.63, 7.42], [2.62, 10.5, 9.84], [0.0, 2.63, 9.84], [0.01, 0.0, 9.49], [2.63, 2.63, 12.47], [0.0, 0.0, 13.07], [2.63, 2.63, 15.97], [5.25, 5.25, 16.57], [0.0, 2.63, 19.08], [2.63, 0.0, 19.08], [2.63, 2.63, 19.08], [0.0, 0.0, 21.59], [2.63, 2.63, 22.19], [5.25, 5.25, 25.09], [2.63, 2.63, 25.69], [2.63, 0.04, 28.08], [10.48, 2.63, 28.2], [10.48, 0.02, 27.93], [2.63, 2.63, 30.78], [0.17, 10.34, 31.03], [5.25, 0.0, 6.85], [2.63, 7.88, 7.42], [2.62, 5.25, 9.84], [0.0, 7.88, 9.84], [0.01, 5.25, 9.49], [2.63, 7.88, 12.47], [0.0, 5.25, 13.07], [2.63, 7.88, 15.97], [5.25, 10.5, 16.57], [0.0, 7.88, 19.08], [2.63, 5.25, 19.08], [2.63, 7.88, 19.08], [0.0, 5.25, 21.59], [2.63, 7.88, 22.19], [5.25, 10.5, 25.09], [2.63, 7.88, 25.69], [2.63, 5.21, 28.08], [10.46, 7.88, 28.08], [10.48, 5.23, 27.93], [2.63, 7.88, 30.39], [0.17, 5.42, 31.03], [10.5, 5.25, 6.85], [7.88, 2.63, 7.42], [7.87, 10.5, 9.84], [5.25, 2.63, 9.84], [5.26, 0.0, 9.49], [7.88, 2.63, 12.47], [5.25, 0.0, 13.07], [7.88, 2.63, 15.97], [10.5, 5.25, 16.57], [5.25, 2.63, 19.08], [7.88, 0.0, 19.08], [7.88, 2.63, 19.08], [5.25, 0.0, 21.59], [7.88, 2.63, 22.19], [10.5, 5.25, 25.09], [7.88, 2.63, 25.69], [7.88, 0.03, 28.2], [5.28, 2.63, 28.2], [5.27, 0.02, 27.93], [7.88, 2.63, 31.21], [5.08, 10.34, 31.03], [10.5, 0.0, 6.85], [7.88, 7.88, 7.42], [7.87, 5.25, 9.84], [5.25, 7.88, 9.84], [5.26, 5.25, 9.49], [7.88, 7.88, 12.47], [5.25, 5.25, 13.07], [7.88, 7.88, 15.97], [10.5, 10.5, 16.57], [5.25, 7.88, 19.08], [7.88, 5.25, 19.08], [7.88, 7.88, 19.08], [5.25, 5.25, 21.59], [7.88, 7.88, 22.19], [10.5, 10.5, 25.09], [7.88, 7.88, 25.69], [7.88, 5.22, 28.2], [5.3, 7.88, 28.08], [5.27, 5.23, 27.93], [7.88, 7.88, 30.78], [5.08, 5.42, 31.03], [0.88, 6.14, 44.41], [2.63, 4.38, 42.91], [0.88, 6.14, 41.15], [2.63, 4.38, 39.53], [0.88, 6.13, 37.81], [2.63, 4.39, 36.14], [0.88, 6.14, 34.4], [2.63, 4.33, 32.99], [4.38, 6.14, 44.41], [6.13, 4.38, 42.91], [4.38, 6.14, 41.15], [6.13, 4.38, 39.53], [4.38, 6.13, 37.81], [6.07, 4.44, 36.19], [4.37, 6.14, 34.4], [6.38, 4.13, 33.09], [7.88, 6.14, 44.41], [9.63, 4.38, 42.91], [7.88, 6.14, 41.15], [9.63, 4.38, 39.53], [7.88, 6.13, 37.81], [9.69, 4.44, 36.19], [7.88, 6.15, 34.31], [9.38, 4.13, 33.09], [0.88, 2.63, 44.41], [2.63, 0.88, 42.91], [0.88, 2.64, 41.15], [2.63, 0.88, 39.53], [0.88, 2.63, 37.81], [2.63, 0.87, 36.14], [0.89, 2.63, 34.31], [2.63, 0.93, 32.99], [4.38, 2.63, 44.41], [6.13, 0.88, 42.91], [4.38, 2.64, 41.15], [6.13, 0.88, 39.53], [4.38, 2.63, 37.81], [6.07, 0.82, 36.19], [4.36, 2.63, 34.31], [6.38, 1.13, 33.09], [7.88, 2.63, 44.41], [9.63, 0.88, 42.91], [7.88, 2.64, 41.15], [9.63, 0.88, 39.53], [7.88, 2.63, 37.81], [9.69, 0.82, 36.19], [7.88, 2.63, 34.76], [9.38, 1.13, 33.09], [0.88, 9.64, 44.41], [2.63, 7.88, 42.91], [0.88, 9.64, 41.15], [2.63, 7.88, 39.53], [0.88, 9.63, 37.81], [2.63, 7.88, 36.15], [0.88, 9.63, 34.4], [2.63, 7.88, 33.02], [4.38, 9.64, 44.41], [6.13, 7.88, 42.91], [4.38, 9.64, 41.15], [6.13, 7.88, 39.53], [4.38, 9.63, 37.81], [6.12, 7.88, 36.14], [4.37, 9.63, 34.4], [6.18, 7.88, 32.99], [7.88, 9.64, 44.41], [9.63, 7.88, 42.91], [7.88, 9.64, 41.15], [9.63, 7.88, 39.53], [7.88, 9.63, 37.81], [9.64, 7.88, 36.14], [7.88, 9.62, 34.31], [9.58, 7.88, 32.99]], "largest_force_eV_per_A": 0.036}, "run_times": ["structure search with the learned potential PET-MAD and D3 (156 atoms): 206 s on 16 vCPUs (AMD EPYC).", "r²SCAN+rVV10 potentials and edges of a bulk crystal in our DFT code (7 atoms): 7 s on 16 vCPUs (AMD EPYC).", "HSE06 band edges of a bulk crystal in our DFT code (7 atoms): 7 s on 16 vCPUs (AMD EPYC).", "r²SCAN+rVV10 relaxation of a slab in our DFT code (156 atoms): 4,516 s on 16 vCPUs (AMD EPYC).", "r²SCAN+rVV10 single point of a slab in our DFT code (156 atoms): 3,763 s on 60 vCPUs (Intel Xeon).", "r²SCAN+rVV10 relaxation of a slab in our DFT code, 4 runs (72 to 156 atoms): 38 to 390 s each on 16 vCPUs (AMD EPYC, Intel Xeon).", "r²SCAN+rVV10 single point of a slab in our DFT code, 3 runs (72 to 84 atoms): 52 to 324 s each on 16 vCPUs (Intel Xeon).", "r²SCAN+rVV10 single point of a slab in our DFT code (156 atoms): 374 s on 60 vCPUs (Intel Xeon)."]}